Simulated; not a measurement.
{"formula": "BaTe3O8", "space_group": "C2/c", "property": "elastic stiffness", "method": {"name": "r²SCAN, from the stresses under strains of about 1% with the atoms relaxed, at 0 K", "program": "dft", "known_error": "In our tests of r²SCAN on semiconductors and insulators without moments, the bulk modulus was typically 6% from the measured one (167 crystals), and the shear modulus 4%, mostly too high (57)."}, "notes": ["The constants are the independent ones, in Voigt's notation, with x along a and y in the plane of a and b.", "The first three moduli are a polycrystal's, as Hill's means of Reuss's and Voigt's bounds, and they give the sound speeds and the Debye temperature. The hydrostatic bulk modulus is a single crystal's, in the limit of zero pressure. The minimum conductivity is Cahill's estimate of what vibrations alone would carry in the same solid fully disordered, at high temperature, and isn't the crystal's.", "An elastically stable crystal can still have unstable vibrations.", "The values leave out spin–orbit coupling.", "The remaining notes are on the crystal's structure and ground state.", "The gap in r²SCAN is typically 20 to 30% too narrow, by our tests."], "caution": "The crystal's structure or ground state is in some doubt; see the notes after the results.", "values": {"bulk_modulus_GPa": 39.1, "shear_modulus_GPa": 26.8, "young_modulus_GPa": 65.5, "poisson_ratio": 0.22, "elastically_stable": true, "elastic_constants_GPa": {"C11": 58.1, "C12": 18.5, "C13": 20.8, "C22": 49.1, "C23": 30.2, "C33": 143, "C44": 28.6, "C55": 39.0, "C66": 20.9, "C15": -8.9, "C25": 7.8, "C35": 17.9, "C46": 2.3}, "density_g_per_cm3": 5.64, "hydrostatic_bulk_modulus_GPa": 34.9, "bulk_modulus_bounds_GPa": [34.9, 43.2], "shear_modulus_bounds_GPa": [23.9, 29.7], "universal_anisotropy_index": 1.4, "bulk_over_shear_modulus": 1.46, "young_moduli_along_x_y_z_GPa": [45.9, 37.7, 116], "linear_compressibilities_along_x_y_z_per_TPa": [11.4, 14.8, 2.39], "longitudinal_sound_speed_km_per_s": 3.64, "transverse_sound_speed_km_per_s": 2.18, "mean_sound_speed_km_per_s": 2.41, "debye_temperature_K": 286, "minimum_lattice_thermal_conductivity_W_per_m_K": 0.7}, "structure": {"cell": {"a": 13.281, "b": 6.338, "c": 10.014, "beta": 115.09}, "sites": [["Ba", "4e", 0, 0.4436, 0.25], ["Te", "4a", 0, 0, 0], ["Te", "8f", 0.2076, 0.0958, 0.8578], ["O", "8f", 0.0853, 0.1919, 0.6641], ["O", "8f", 0.0863, 0.2267, 0.1018], ["O", "8f", 0.1039, 0.0648, 0.406], ["O", "8f", 0.1943, 0.3813, 0.907]], "relaxed_in": "r²SCAN", "starting_structure": "a guess, made by putting other elements into another crystal's structure, and relaxing or resizing it with learned potentials"}, "ground_state": {"method": "r²SCAN", "program": "dft", "energy_above_hull_meV_per_atom": 17, "magnetic_order": "none"}, "notes_on_the_results": {"notes": ["The remaining notes are on the crystal's structure and ground state.", "Another structure of this formula, one built by analogy in space group P4_2/m, lies 7 meV per atom below the crystal."]}, "run_times": {"this_property": ["r²SCAN relaxation in a fixed cell for the elastic constants, 9 runs (24 atoms, 60 k-points): from 14 s (4 steps) to 39 s (7 steps) on 16 vCPUs, summing to 4.4 min."]}}